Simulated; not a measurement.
{"reaction": "Rh(acac)(cod) + N2H4 → Rh(acac)(NH2)2(cod)", "what": "Oxidative addition in the gas: the metal inserts into the N–NH2 bond of N2H4.", "abbreviations": {"acac": "acetylacetonate, C5H7O2", "cod": "1,5-cyclooctadiene, C8H12"}, "about": "One reaction of two uncharged molecules in the gas. The first is a precursor for atomic layer or chemical vapour deposition, a fragment of one or the product of its earlier exchanges, and the other a co-reactant, etchant, by-product or radical that it may meet. Such reactions run where doses overlap, and are only analogues of those on a surface. The reaction was listed by rule, so the same pair may react faster in another way, and its molecules may never have been made. Each is taken as a monomer, though some, such as BH3 and many of Al's, dimerise. Formulas show which atoms are joined, and no multiple bonds.", "method": {"program": "PySCF 2.15.1, in Gaussian basis sets with density fitting. Elements beyond Kr have scalar-relativistic core potentials, and lighter ones no relativity.", "search": "The learned potential OrbMol-v2 searched each molecule's shapes, conformers and spins. It sought the path from random guesses with the bonds half made, and by drawing the free molecules together, and followed each saddle down on both sides. Isomers of one complex are taken to interconvert freely.", "structures": "The lowest few forms of each molecule and the lowest path's saddles were relaxed in ωB97X-D3(BJ), in def2-TZVP with def2-SVP on C and H. So were that path's intermediates, and the reactants' complex and the deepest one where the potential binds them by over 34 kJ/mol, in one whole spin. That functional also gave the harmonic vibrations (by finite differences), the dipoles, the Mayer bond orders and the Hirshfeld charges, whose free atoms are spherical, spin-restricted Hartree–Fock ones.", "energies": "Single points on those structures in def2-TZVPD, with no counterpoise correction. ωB97M-V is the main method, and each molecule has the spin that is lowest in it. Open shells are unrestricted, and so is a singlet saddle, pair's complex or molecule with a partly filled d shell, where ωB97X-D3(BJ) finds that lower. Those states were tested for stability only in that functional, from which the others start. The d⁰ molecules of Cr, Ru and Os were tested too, unless a doubt says otherwise, but are taken as open shells only where all four functionals prefer that by 8 kJ/mol or more, since exact exchange favours it. Other singlet molecules are restricted and untested. r²SCAN has no exact exchange, and usually puts barriers too low. Spin–orbit coupling is left out, but for the levels of free O, OH and halogen atoms, which are from separate first-order PBE0 runs in our DFT code.", "thermal_terms": "Ideal gases at 1 bar, of rigid rotors with unscaled harmonic vibrations, each in one conformer. The entropy of modes under about 100 cm⁻¹ is damped by Grimme's formula. All the methods share these terms.", "rates": "Transition-state theory from the free reactants over each saddle, with Eckart's tunnelling. That is in series with their meeting, as hard spheres 5 Å across, and with the products' parting, by detailed balance with such a meeting (or for a single product, with its falling apart at kT/h). They're forward rates, in the limit of high pressure, with any complex in a steady state. An error of 10 kJ/mol changes one eightfold at 300 °C. The shared entropies' error can be tenfold too, and isn't in the spread."}, "known_errors": ["Against measurements on small molecules, ωB97M-V missed three of our five marks. Its reaction enthalpies are off by 7 kJ/mol on average (8%) in 27 cases with no transition metal, which passed, and by 20 (24%) in 14 with one, which missed. Its 16 rates of abstraction are off threefold on average, which passed. Its 12 other rates are off twentyfold, and their changes between like cases by 106%, which missed. The worst are its only two of transition metals: Ti(NMe2)4 with NH3 is ten million times too slow, for no known reason, and Fe(CO)4 with H2, which changes spin, 20,000 times too fast. Its 20 activation energies are off by 7 kJ/mol (42%), which missed. In that order CCSD(T), which lacks that Ti case, is off by 6%, 16%, elevenfold, eightfold and 21%. Four more cases have no calculated rate. Nearly all the rates are of silanes and germanes, and none is of Mo, W, Ru, Rh or Ir, nor of an exchange between centres, a silylation, an addition to an oxo or a transfer of O.", "In 47 random cases with a rate, most of them small, a separate search from other random starts gave one over ten times higher in 1 (2%), by 300,000 times, and over ten times lower in 2.", "DFT refines only the potential's lowest saddle for a stage, unless that fails. "], "molecules": {"Rh(acac)(cod)": {"spin": "singlet", "charges_e": ["Rh +0.34"], "dipole_D": 0.47, "symmetry_number": 2}, "N2H4": {"spin": "singlet", "reacting_bonds": ["N–N 1.42 Å, order 1.08"], "charges_e": ["N -0.23"], "dipole_D": 2.04, "symmetry_number": 2}, "Rh(acac)(NH2)2(cod)": {"spin": "singlet", "reacting_bonds": ["Rh–N 2.03 Å, order 1.04", "Rh–N 1.99 Å, order 0.99"], "charges_e": ["Rh +0.52"], "dipole_D": 3.93, "symmetry_number": 1}}, "the_parted_bond_in_the_product": "N–N 2.71 Å, order 0.00", "reaction_enthalpy_at_298_K_kJ_mol": {"ωB97M-V": 19.1, "PW6B95-D3(BJ)": 27.2, "PBE0-D3(BJ)": 37.2, "r²SCAN-D4": -4.2, "range": "41.4 kJ/mol, 189% of their mean size", "signs": "differ"}, "of_which_zero_point_kJ_mol": 1.8, "reaction_entropy_at_298_K_J_mol_K": -169.8, "ωB97M-V_reaction_free_energy_at_1_bar_kJ_mol": {"100 °C": 82.4, "200 °C": 99.0, "300 °C": 115.2, "400 °C": 131.0}, "paths": [{"whole_spin": "singlet", "tries": 200, "path": "The lowest found. A lower one may exist.", "stages": [{"saddle_between": "the reactants' complex and the product, by descents on the potential, whose saddle is like this one", "imaginary_mode_cm-1": "648i", "enthalpy_over_the_free_reactants_at_298_K_kJ_mol": {"ωB97M-V": 210.6, "PW6B95-D3(BJ)": 198.2, "PBE0-D3(BJ)": 198.9, "r²SCAN-D4": 154.3, "range": "56.3 kJ/mol, 30% of their mean size", "signs": "agree"}, "of_which_zero_point_kJ_mol": -4.4, "entropy_at_298_K_J_mol_K": -169.9, "parting": ["N–N 2.07 Å, order 0.56"], "forming": ["Rh–N 2.18 Å, order 0.60", "Rh–N 1.96 Å, order 0.72"], "charge_on_the_first_reactants_atoms_e": 0.02, "spin_on_them": 0.36, "structure_Å": "Rh 0.00 0.00 0.00; C 1.80 1.23 -2.80; H 1.04 1.11 -3.59; H 2.01 0.24 -2.39; H 2.71 1.64 -3.25; C 1.24 2.12 -1.70; O 0.15 1.72 -1.13; C 1.88 3.31 -1.41; H 2.69 3.63 -2.07; C 1.55 4.19 -0.30; C 2.14 5.59 -0.36; H 2.04 6.08 0.61; H 3.20 5.56 -0.66; H 1.60 6.18 -1.12; O 0.84 3.88 0.67; C -1.82 -0.61 -0.90; H -2.32 0.33 -1.18; C -0.75 -1.01 -1.71; H -0.52 -0.37 -2.56; C -0.19 -2.42 -1.79; H 0.78 -2.36 -2.31; H -0.84 -3.06 -2.42; C 0.03 -3.05 -0.41; H -0.87 -3.60 -0.08; H 0.84 -3.79 -0.46; C 0.38 -2.01 0.65; H 1.42 -2.01 0.99; C -0.56 -1.41 1.49; H -0.19 -1.03 2.45; C -2.06 -1.60 1.43; H -2.51 -0.79 2.01; H -2.34 -2.55 1.93; C -2.62 -1.55 -0.01; H -2.63 -2.56 -0.46; H -3.67 -1.22 0.03; N -0.72 1.47 1.45; H -0.44 2.40 1.12; H -0.57 1.44 2.45; N 1.26 0.91 1.20; H 1.47 0.65 2.16; H 1.49 1.88 1.02"}]}], "rates": {"°C": [100, 200, 300, 400], "log10_rate_constant_cm3_per_molecule_and_s": {"ωB97M-V": [-44.7, -38.3, -34.1, -31.1], "PW6B95-D3(BJ)": [-43.0, -37.0, -33.0, -30.2], "PBE0-D3(BJ)": [-43.1, -37.0, -33.1, -30.2], "r²SCAN-D4": [-36.8, -32.1, -29.0, -26.8], "range": [7.9, 6.2, 5.1, 4.3]}, "ωB97M-V_log10_chance_per_collision": [-35.3, -29.0, -24.8, -21.9], "ωB97M-V_limited_at_300_°C_by": "a saddle", "ωB97M-V_tunnelling_factor_at_the_highest_saddle": [1.3, 1.2, 1.1, 1.1]}, "doubts": ["A single product has to lose its energy in collisions, so at a reactor's low pressure the rate can be far lower, or the product may fall apart in another way.", "Some of these results are doubtful; see the notes after them."], "notes_on_the_results": {"doubts": ["The singlet saddle mixes spins (⟨S²⟩ is 0.18 in ωB97M-V, for 0), so one determinant describes it poorly, and nothing was projected out."]}, "run_times": ["search over shapes, conformers and spins, with the learned potential OrbMol-v2, 2 runs (35 to 41 atoms): 163 to 386 s each on 16 vCPUs (AMD EPYC).", "ωB97X-D3(BJ) relaxations and vibrations, and single points in four functionals, in PySCF (35 atoms): 6,096 s on 16 vCPUs (AMD EPYC).", "search over shapes, conformers and spins, with the learned potential OrbMol-v2 (6 atoms): 16 s on 4 vCPUs (AMD EPYC).", "ωB97X-D3(BJ) relaxations and vibrations, and single points in four functionals, in PySCF (6 atoms): 35 s on 4 vCPUs (AMD EPYC).", "ωB97X-D3(BJ) relaxations and vibrations, and single points in four functionals, in PySCF (41 atoms): 8,892 s on 32 vCPUs (AMD EPYC).", "search for a reaction's path, with the learned potential OrbMol-v2, 2 runs (41 atoms): 4,713 to 5,189 s each on 16 vCPUs (AMD EPYC).", "ωB97X-D3(BJ) saddle search and vibrations, and single points in four functionals, in PySCF (41 atoms): 21,762 s on 32 vCPUs (AMD EPYC)."]}